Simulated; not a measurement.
{"material": "P4/nmm BiOF(001) on Fm-3m MgO(100)", "family": "junctions of semiconductors and insulators", "design": {"substrate": "MgO", "film": "BiOF", "fit": 1}, "method": "One abrupt interface between two stoichiometric slabs in vacuum, at 0 K, with the film strained to the substrate. Indices are on the axes of each space group's standard setting. Each crystal was relaxed beforehand in r²SCAN+rVV10 in VASP. The learned potential PET-MAD ranked its faces and endings, and with D3 chose the arrangement, and but for magnetic metals and some other magnets set the film's thinning and inner displacements and each slab's far face, which DFT holds as they are. r²SCAN+rVV10 in our DFT code (PAW, 480 eV, dipole correction) relaxed up to 6 Å on each side of the interface, and the same atoms of each slab alone, for up to three pairs of endings. The values are those of the pair with the highest work of separation less the cost of its two cuts, which is the potential's less what the bare slabs gain in DFT. Band edges are those of the unstrained bulk crystals in HSE06, plus any spin–orbit shift, lined up by the atoms' potentials in each slab's middle, and followed to the interface along any field there. The spin–orbit shifts of BiOF are HSE06's own, on that build. They're how far the whole zone's edges move, against the mean potential, when the coupling is turned on.", "check_against_measurements": {"summary": "The valence offsets were compared with published measurements on 103 pairs, whatever face was measured, and the conduction offsets on 40, many of them derived from measured gaps. They were 0.91 and 0.93 eV off (root mean square). Half of the valence offsets were within 0.38 eV, but 19 missed by over 1 eV, and the worst by 3.9 eV. Sorted afterwards, those with a face that is said to be made neutral by a partly filled plane, or with a warning of a field, did no better than predicting no change, and those with a gap of over 6 eV were about 1.2 eV off. The work and the dipole are unchecked. About a fifth of the library was added after this comparison: most of its magnets, ordered alloys and semimetals, every crystal of over 24 atoms, and those with Pr, Nd or a noble gas.", "properties": {"valence offset": {"bar": "missed, with a mean error in a change of 0.92 eV, against a bar of 0.35 and 1.76 for predicting no change", "least_change_taken_as_resolved": "0.95 eV"}, "conduction offset": {"bar": "missed, with a mean error in a change of 0.70 eV, against a bar of 0.35 and 1.42 for predicting no change", "least_change_taken_as_resolved": "0.95 eV"}}}, "known_limit": "Our DFT code often warns that a k-mesh, which is shifted off Γ, lacks the crystal's symmetry. For 107 bulk crystals with that warning, the HSE06 gaps were within 0.1 eV of VASP's. Its effect on the slabs is untested.", "warnings": ["Nothing tests how far the two crystals would react in time, or whether this interface could be grown. Other faces, endings or oxygen contents can give very different values."], "caution": "Some of these results are doubtful; see the notes after them.", "substrate": {"formula": "MgO", "space_group": "Fm-3m", "lattice_lengths_A": [4.185, 4.185, 4.185], "face": "(100)", "cells_in_the_ending": 1, "outer_planes_before_relaxing": "MgO, MgO at 2.1 Å", "on_the_relaxed_bare_face": "each element's outermost atom lies at a depth of 0.0 Å for O and 0.0 Å for Mg", "hse06_gap_eV": 6.69, "r2scan_rvv10_gap_without_spin_orbit_coupling_eV": 5.78, "spin_orbit_coupling_included": false, "bare_ionisation_energy_eV": 6.3, "bare_electron_affinity_eV": -0.39}, "film": {"formula": "BiOF", "space_group": "P4/nmm", "lattice_lengths_A": [3.729, 3.729, 6.179], "face": "(001)", "cells_in_the_ending": 1, "outer_planes_before_relaxing": "F, Bi at 0.8 Å, O₂ at 2.1 Å", "on_the_relaxed_bare_face": "each element's outermost atom lies at a depth of 0.0 Å for F, 0.8 Å for Bi and 2.1 Å for O", "note": "The lattice lengths are the unstrained crystal's, and the bare levels the strained film's.", "hse06_gap_eV": 4.09, "r2scan_rvv10_gap_without_spin_orbit_coupling_eV": 3.78, "spin_orbit_coupling_included": true, "bare_ionisation_energy_eV": 7.48, "bare_electron_affinity_eV": 3.39}, "fit": "5 cells of BiOF(001) on 8 of MgO(100), with [2-10] along [001], in 70.0 Å² and 234 atoms; the film is strained by +0.4% and +0.4% in the plane and −0.2% along its normal", "values": {"valence_offset_eV": -1.1, "conduction_offset_eV": -3.7, "work_of_separation_J_per_m2": 0.62, "shortest_distance_across_A": 2.1, "interface_dipole_eV": 0.09, "alignment": "staggered (type II), with the lower conduction edge in BiOF and the higher valence edge in MgO"}, "standard_errors": {}, "definitions": {"valence_offset_eV": "The film's valence edge less the substrate's.", "conduction_offset_eV": "The film's conduction edge less the substrate's.", "work_of_separation_J_per_m2": "The energy to part the interface into two relaxed slabs, with the film still strained.", "shortest_distance_across_A": "The shortest distance between an atom of the substrate and one of the film.", "interface_dipole_eV": "How far joining raises the film's levels against the substrate's, from where a common vacuum level puts them."}, "search": ["the learned potential PET-MAD, with D3's dispersion, relaxed 32 placings, and has a work of separation of 0.90 J/m² for this one", "MgO ends, before relaxing and in one cell of its face, in MgO, MgO at 2.1 Å", "BiOF ends, before relaxing and in one cell of its face, in F, Bi at 0.8 Å, O₂ at 2.1 Å"], "other_endings": [], "bonding": "shortest distance across 2.10 Å (F–Mg, the film's atom first); contacts within 1.17 times their covalent radii and 0.7 Å of both atoms' shortest: F–Mg 5.7 per nm² at 2.10–2.11 Å", "structure": {"cell_A": [[5.918, 5.918, 0.0], [-5.918, 5.918, 0.0], [0.0, 0.0, 50.4]], "symbols": "Mg O Mg O Mg O Mg O Mg O Mg O Mg O Mg O Mg O Mg O Mg O Mg O Mg O Mg O Mg O Mg O Mg O Mg O Mg O Mg O Mg O Mg O Mg O Mg O Mg O Mg O Mg O Mg O Mg O Mg O Mg O Mg O Mg O Mg O Mg O Mg O Mg O Mg O Mg O Mg O Mg O Mg O Mg O Mg O Mg O Mg O Mg O Mg O Mg O Mg O Mg O Mg O Mg O Mg O Mg O Mg O Mg O Mg O Mg O Mg O Mg O Mg O Mg O Mg O Mg O Mg O Mg O Mg O Mg O Mg O Mg O Mg O F Bi O O Bi F F Bi O O Bi F F Bi O O Bi F F Bi O O Bi F F Bi O O Bi F F Bi O O Bi F F Bi O O Bi F F Bi O O Bi F F Bi O O Bi F F Bi O O Bi F F Bi O O Bi F F Bi O O Bi F F Bi O O Bi F F Bi O O Bi F F Bi O O Bi F", "substrate_atoms": 144, "positions_from_the_learned_potential_A": [[2.96, 8.88, 7.37], [-1.48, 4.44, 7.35], [-1.48, 4.44, 9.45], [2.96, 8.88, 9.47], [-0.0, 5.92, 11.55], [-1.48, 4.44, 11.57], [-1.48, 4.44, 13.65], [-2.96, 5.92, 13.65], [-2.96, 2.96, 15.74], [-1.48, 4.44, 15.74], [-1.48, 4.44, 17.83], [-0.0, 2.96, 17.83], [2.95, 8.87, 19.93], [-1.48, 4.44, 19.89], [-1.48, 4.44, 21.98], [2.95, 8.86, 21.96], [-2.94, 2.95, 24.01], [-1.52, 4.39, 23.99], [-2.96, 5.92, 7.37], [-1.48, 7.4, 7.35], [-1.48, 7.4, 9.45], [-2.96, 5.92, 9.47], [-0.0, 8.88, 11.55], [-1.48, 7.4, 11.57], [-1.48, 7.4, 13.65], [2.96, 2.96, 13.65], [-2.96, 5.92, 15.74], [-1.48, 7.4, 15.74], [-1.48, 7.4, 17.83], [-0.0, 5.92, 17.83], [-2.96, 5.92, 19.93], [-1.48, 7.4, 19.91], [-1.48, 7.42, 22.06], [-2.97, 5.92, 21.97], [-2.96, 5.89, 24.02], [-1.52, 7.38, 24.14], [5.92, 5.92, 7.37], [1.48, 1.48, 7.35], [1.48, 1.48, 9.45], [5.92, 5.92, 9.47], [2.96, 2.96, 11.55], [1.48, 1.48, 11.57], [1.48, 1.48, 13.65], [0.0, 2.96, 13.65], [0.0, 0.0, 15.74], [1.48, 1.48, 15.74], [1.48, 1.48, 17.83], [-2.96, 5.92, 17.83], [0.0, 11.83, 19.95], [-4.43, 7.4, 19.9], [-4.43, 7.41, 22.03], [-5.91, 5.91, 22.02], [-5.85, 5.94, 24.2], [1.5, 1.5, 24.09], [-0.0, 2.96, 7.37], [1.48, 4.44, 7.35], [1.48, 4.44, 9.45], [-0.0, 2.96, 9.47], [2.96, 5.92, 11.55], [1.48, 4.44, 11.57], [1.48, 4.44, 13.65], [0.0, 5.92, 13.65], [-0.0, 2.96, 15.74], [1.48, 4.44, 15.74], [1.48, 4.44, 17.83], [2.96, 2.96, 17.83], [0.01, 2.96, 19.93], [1.49, 4.45, 19.91], [1.5, 4.46, 22.06], [0.02, 2.96, 21.96], [-0.01, 2.98, 24.0], [1.44, 4.47, 24.13], [-0.0, 5.92, 7.37], [1.48, 7.4, 7.35], [1.48, 7.4, 9.45], [-0.0, 5.92, 9.47], [2.96, 8.88, 11.55], [1.48, 7.4, 11.57], [1.48, 7.4, 13.65], [0.0, 8.88, 13.65], [-0.0, 5.92, 15.74], [1.48, 7.4, 15.74], [1.48, 7.4, 17.83], [2.96, 5.92, 17.83], [0.0, 5.93, 19.94], [1.48, 7.39, 19.91], [1.46, 7.38, 22.06], [-0.01, 5.92, 22.0], [-0.08, 5.87, 24.19], [1.49, 7.39, 24.14], [-0.0, 8.88, 7.37], [1.48, 10.36, 7.35], [1.48, 10.36, 9.45], [-0.0, 8.88, 9.47], [-2.96, 5.92, 11.55], [1.48, 10.36, 11.57], [-4.44, 4.44, 13.65], [-5.92, 5.92, 13.65], [-0.0, 8.88, 15.74], [-4.44, 4.44, 15.74], [-4.44, 4.44, 17.83], [-2.96, 2.96, 17.83], [-0.01, 8.88, 19.95], [1.48, 10.35, 19.9], [1.46, 10.34, 22.03], [-0.01, 8.87, 22.03], [0.02, 8.83, 24.27], [-4.39, 4.41, 24.1], [2.96, 2.96, 7.37], [4.44, 4.44, 7.35], [4.44, 4.44, 9.45], [2.96, 2.96, 9.47], [5.92, 5.92, 11.55], [4.44, 4.44, 11.57], [4.44, 4.44, 13.65], [2.96, 5.92, 13.65], [2.96, 2.96, 15.74], [4.44, 4.44, 15.74], [4.44, 4.44, 17.83], [-0.0, 8.88, 17.83], [2.97, 2.97, 19.96], [-1.48, 10.36, 19.91], [-1.47, 10.36, 22.11], [2.97, 2.98, 22.03], [2.92, 2.99, 24.26], [-1.45, 10.38, 24.24], [2.96, 5.92, 7.37], [4.44, 7.4, 7.35], [4.44, 7.4, 9.45], [2.96, 5.92, 9.47], [-0.0, 2.96, 11.55], [4.44, 7.4, 11.57], [-1.48, 1.48, 13.65], [2.96, 8.88, 13.65], [2.96, 5.92, 15.74], [-1.48, 1.48, 15.74], [4.44, 7.4, 17.83], [5.92, 5.92, 17.83], [2.96, 5.91, 19.95], [4.44, 7.39, 19.9], [4.45, 7.38, 22.02], [2.97, 5.92, 22.03], [2.99, 5.98, 24.23], [-1.43, 1.52, 24.05], [-2.14, 7.1, 43.05], [-0.17, 8.18, 42.22], [-1.81, 8.81, 40.92], [-0.62, 6.44, 40.92], [-2.46, 7.03, 39.63], [0.11, 8.22, 38.76], [-2.37, 7.04, 36.9], [-0.0, 8.22, 36.05], [-1.78, 8.81, 34.75], [-0.59, 6.44, 34.75], [-2.37, 7.04, 33.46], [0.0, 8.22, 32.61], [-2.33, 6.73, 30.68], [-0.01, 8.26, 29.89], [-1.78, 8.77, 28.69], [-0.54, 6.48, 28.64], [-2.26, 7.09, 27.3], [0.01, 8.57, 26.36], [1.41, 5.91, 43.05], [3.38, 7.0, 42.22], [1.74, 7.63, 40.92], [2.93, 5.26, 40.92], [1.09, 5.85, 39.63], [3.66, 7.03, 38.76], [1.18, 5.85, 36.9], [3.55, 7.04, 36.05], [1.77, 7.63, 34.75], [2.96, 5.26, 34.75], [1.18, 5.85, 33.46], [3.55, 7.03, 32.61], [1.02, 5.58, 30.7], [3.66, 7.04, 29.87], [1.79, 7.67, 28.61], [2.95, 5.24, 28.71], [1.22, 5.85, 27.35], [3.38, 6.45, 26.28], [-3.32, 3.55, 43.05], [-1.35, 4.63, 42.22], [-2.99, 5.26, 40.92], [-1.81, 2.89, 40.92], [2.28, 9.4, 39.63], [-1.08, 4.67, 38.76], [2.37, 9.4, 36.9], [-1.18, 4.67, 36.05], [-2.96, 5.26, 34.75], [-1.78, 2.89, 34.75], [2.36, 9.4, 33.46], [-1.18, 4.67, 32.61], [-3.48, 3.73, 30.65], [-1.22, 4.71, 29.94], [-2.94, 5.27, 28.46], [-1.79, 2.87, 28.46], [2.3, 9.41, 27.35], [-0.75, 5.42, 26.2], [0.23, 2.36, 43.05], [2.2, 3.45, 42.22], [0.56, 4.08, 40.92], [-4.18, 7.63, 40.92], [-0.09, 2.3, 39.63], [2.47, 3.48, 38.76], [-0.0, 2.3, 36.9], [2.37, 3.48, 36.05], [0.59, 4.08, 34.75], [-4.14, 7.63, 34.75], [-0.0, 2.3, 33.46], [2.37, 3.48, 32.61], [-0.07, 2.28, 30.63], [2.26, 3.5, 29.87], [0.59, 4.03, 28.5], [-4.16, 7.61, 28.49], [0.02, 2.23, 27.29], [2.72, 3.26, 26.33], [-0.95, 10.65, 43.05], [-4.9, 5.81, 42.22], [5.29, 6.44, 40.92], [0.56, 9.99, 40.92], [4.64, 4.66, 39.63], [-4.63, 5.85, 38.76], [-1.18, 10.59, 36.9], [-4.74, 5.85, 36.05], [5.33, 6.44, 34.75], [0.59, 9.99, 34.75], [-1.19, 10.59, 33.46], [-4.73, 5.85, 32.61], [-0.98, 10.79, 30.68], [-4.72, 5.83, 29.9], [5.31, 6.47, 28.54], [0.61, 10.02, 28.58], [-1.25, 10.57, 27.17], [-5.39, 5.92, 26.24]], "relaxed_positions_A": [[2.96, 8.88, 7.37], [-1.48, 4.44, 7.35], [-1.48, 4.44, 9.45], [2.96, 8.88, 9.47], [-0.0, 5.92, 11.55], [-1.48, 4.44, 11.57], [-1.48, 4.44, 13.65], [-2.96, 5.92, 13.65], [-2.96, 2.96, 15.74], [-1.48, 4.44, 15.74], [-1.48, 4.44, 17.83], [0.0, 2.96, 17.83], [2.96, 8.87, 19.92], [-1.48, 4.44, 19.92], [-1.48, 4.44, 21.97], [2.96, 8.87, 21.99], [-2.92, 2.97, 24.02], [-1.48, 4.43, 24.0], [-2.96, 5.92, 7.37], [-1.48, 7.4, 7.35], [-1.48, 7.4, 9.45], [-2.96, 5.92, 9.47], [-0.0, 8.88, 11.55], [-1.48, 7.4, 11.57], [-1.48, 7.4, 13.65], [2.96, 2.96, 13.65], [-2.96, 5.92, 15.74], [-1.48, 7.4, 15.74], [-1.48, 7.4, 17.83], [0.0, 5.92, 17.83], [-2.96, 5.93, 19.93], [-1.48, 7.41, 19.94], [-1.48, 7.43, 22.05], [-2.96, 5.93, 22.0], [-2.94, 5.9, 24.04], [-1.5, 7.36, 24.19], [5.92, 5.92, 7.37], [1.48, 1.48, 7.35], [1.48, 1.48, 9.45], [5.92, 5.92, 9.47], [2.96, 2.96, 11.55], [1.48, 1.48, 11.57], [1.48, 1.48, 13.65], [0.0, 2.96, 13.65], [0.0, 0.0, 15.74], [1.48, 1.48, 15.74], [1.48, 1.48, 17.83], [-2.96, 5.92, 17.83], [0.0, 11.83, 19.94], [-4.43, 7.4, 19.94], [-4.43, 7.41, 22.04], [-5.91, 5.9, 22.07], [-5.84, 5.95, 24.23], [1.5, 1.5, 24.14], [-0.0, 2.96, 7.37], [1.48, 4.44, 7.35], [1.48, 4.44, 9.45], [-0.0, 2.96, 9.47], [2.96, 5.92, 11.55], [1.48, 4.44, 11.57], [1.48, 4.44, 13.65], [0.0, 5.92, 13.65], [0.0, 2.96, 15.74], [1.48, 4.44, 15.74], [1.48, 4.44, 17.83], [2.96, 2.96, 17.83], [0.01, 2.96, 19.93], [1.49, 4.45, 19.94], [1.51, 4.46, 22.05], [0.02, 2.97, 21.99], [-0.0, 3.0, 24.02], [1.44, 4.48, 24.17], [-0.0, 5.92, 7.37], [1.48, 7.4, 7.35], [1.48, 7.4, 9.45], [-0.0, 5.92, 9.47], [2.96, 8.88, 11.55], [1.48, 7.4, 11.57], [1.48, 7.4, 13.65], [0.0, 8.88, 13.65], [0.0, 5.92, 15.74], [1.48, 7.4, 15.74], [1.48, 7.4, 17.83], [2.96, 5.92, 17.83], [0.01, 5.93, 19.93], [1.48, 7.4, 19.94], [1.48, 7.4, 22.05], [0.01, 5.94, 22.01], [-0.03, 5.9, 24.06], [1.49, 7.4, 24.15], [-0.0, 8.88, 7.37], [1.48, 10.36, 7.35], [1.48, 10.36, 9.45], [-0.0, 8.88, 9.47], [-2.96, 5.92, 11.55], [1.48, 10.36, 11.57], [-4.44, 4.44, 13.65], [-5.92, 5.92, 13.65], [0.0, 8.88, 15.74], [-4.44, 4.44, 15.74], [-4.44, 4.44, 17.83], [-2.96, 2.96, 17.83], [-0.0, 8.88, 19.94], [1.47, 10.36, 19.93], [1.47, 10.35, 22.04], [-0.01, 8.89, 22.08], [0.03, 8.82, 24.27], [-4.38, 4.41, 24.15], [2.96, 2.96, 7.37], [4.44, 4.44, 7.35], [4.44, 4.44, 9.45], [2.96, 2.96, 9.47], [5.92, 5.92, 11.55], [4.44, 4.44, 11.57], [4.44, 4.44, 13.65], [2.96, 5.92, 13.65], [2.96, 2.96, 15.74], [4.44, 4.44, 15.74], [4.44, 4.44, 17.83], [0.0, 8.88, 17.83], [2.97, 2.97, 19.94], [-1.47, 10.36, 19.95], [-1.47, 10.36, 22.07], [2.98, 2.99, 22.08], [2.91, 2.97, 24.27], [-1.45, 10.38, 24.43], [2.96, 5.92, 7.37], [4.44, 7.4, 7.35], [4.44, 7.4, 9.45], [2.96, 5.92, 9.47], [-0.0, 2.96, 11.55], [4.44, 7.4, 11.57], [-1.48, 1.48, 13.65], [2.96, 8.88, 13.65], [2.96, 5.92, 15.74], [-1.48, 1.48, 15.74], [4.44, 7.4, 17.83], [5.92, 5.92, 17.83], [2.97, 5.92, 19.94], [4.45, 7.39, 19.93], [4.46, 7.38, 22.04], [2.99, 5.91, 22.08], [2.98, 6.0, 24.24], [-1.43, 1.54, 24.13], [-2.25, 7.0, 43.03], [-0.28, 8.09, 42.2], [-1.92, 8.72, 40.9], [-0.74, 6.35, 40.89], [-2.57, 6.94, 39.61], [-0.01, 8.13, 38.74], [-2.48, 6.94, 36.88], [-0.11, 8.13, 36.03], [-1.89, 8.72, 34.73], [-0.7, 6.35, 34.73], [-2.48, 6.94, 33.44], [-0.11, 8.13, 32.59], [-2.4, 6.78, 30.73], [-0.11, 8.16, 29.85], [-1.87, 8.66, 28.62], [-0.65, 6.38, 28.62], [-2.39, 6.94, 27.32], [-0.06, 8.52, 26.35], [1.3, 5.82, 43.03], [3.27, 6.9, 42.2], [1.63, 7.54, 40.9], [2.81, 5.17, 40.89], [0.98, 5.76, 39.61], [3.54, 6.94, 38.74], [1.07, 5.76, 36.88], [3.44, 6.94, 36.03], [1.66, 7.54, 34.73], [2.85, 5.17, 34.73], [1.07, 5.76, 33.44], [3.44, 6.94, 32.59], [1.0, 5.64, 30.74], [3.45, 6.92, 29.84], [1.66, 7.55, 28.51], [2.78, 5.14, 28.61], [1.05, 5.7, 27.32], [3.23, 6.38, 26.3], [-3.43, 3.45, 43.03], [-1.46, 4.54, 42.2], [-3.11, 5.17, 40.9], [-1.92, 2.8, 40.89], [2.16, 9.31, 39.61], [-1.19, 4.57, 38.74], [2.26, 9.31, 36.88], [-1.3, 4.58, 36.03], [-3.07, 5.17, 34.73], [-1.89, 2.8, 34.73], [2.25, 9.31, 33.44], [-1.29, 4.57, 32.59], [-3.54, 3.53, 30.72], [-1.32, 4.58, 29.93], [-3.09, 5.2, 28.56], [-1.93, 2.79, 28.54], [2.22, 9.35, 27.33], [-1.2, 4.78, 26.65], [0.12, 2.27, 43.03], [2.09, 3.35, 42.2], [0.44, 3.98, 40.9], [-4.29, 7.53, 40.89], [-0.2, 2.2, 39.61], [2.36, 3.39, 38.74], [-0.11, 2.21, 36.88], [2.25, 3.39, 36.03], [0.48, 3.98, 34.73], [-4.25, 7.54, 34.73], [-0.11, 2.21, 33.44], [2.26, 3.39, 32.59], [-0.22, 2.27, 30.72], [2.25, 3.4, 29.85], [0.49, 3.93, 28.58], [-4.27, 7.52, 28.5], [-0.13, 2.18, 27.32], [2.65, 3.21, 26.35], [-1.07, 10.56, 43.03], [-5.01, 5.72, 42.2], [5.18, 6.35, 40.9], [0.45, 9.9, 40.89], [4.53, 4.57, 39.61], [-4.74, 5.76, 38.74], [-1.3, 10.5, 36.88], [-4.85, 5.76, 36.03], [5.21, 6.35, 34.73], [0.48, 9.9, 34.73], [-1.3, 10.5, 33.44], [-4.84, 5.76, 32.59], [-1.28, 10.55, 30.7], [-4.87, 5.76, 29.84], [5.17, 6.4, 28.57], [0.53, 9.93, 28.58], [-1.36, 10.47, 27.02], [-5.44, 5.86, 26.29]], "largest_force_eV_per_A": 0.041}, "notes_on_the_results": {"warnings": ["The comparison with measurements had no search of the whole zone, and took every spin–orbit shift from r²SCAN, so it doesn't test how the edges of BiOF are found here."]}, "run_times": ["structure search with the learned potential PET-MAD and D3 (234 atoms): 927 s on 16 vCPUs (AMD EPYC).", "r²SCAN+rVV10 potentials and edges of a bulk crystal in our DFT code, 2 runs (2 to 6 atoms): 4 to 6 s each on 16 vCPUs (AMD EPYC, Intel Xeon).", "HSE06 band edges of a bulk crystal in our DFT code, 2 runs (2 to 6 atoms): 4 to 6 s each on 16 vCPUs (AMD EPYC).", "r²SCAN+rVV10 relaxation of a slab in our DFT code, 4 runs (90 to 234 atoms): 54 to 1,221 s each on 16 vCPUs (AMD EPYC).", "r²SCAN+rVV10 single point of a slab in our DFT code, 3 runs (90 to 234 atoms): 48 to 445 s each on 16 vCPUs (AMD EPYC).", "HSE06 band edges of MgO, at listed points and over the zone, in our DFT code (2 atoms): 10 s on 16 vCPUs (Intel Xeon).", "HSE06 band edges of BiOF, at listed points and over the zone, in our DFT code (6 atoms): 12 s on 16 vCPUs (AMD EPYC).", "HSE06 band edges of BiOF over the zone, without and with spin–orbit coupling, each started from r²SCAN, in our DFT code (6 atoms): 38 s on 16 vCPUs (Intel Xeon)."]}